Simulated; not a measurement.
{"material": "P-6m2 TaN(11-20) on P2₁/m HfS₃(001)", "family": "metals on semiconductors and insulators", "design": {"substrate": "HfS3", "film": "TaN P-6m2", "fit": 1}, "method": "One abrupt interface between two stoichiometric slabs in vacuum, at 0 K, with the film strained to the substrate. Indices are on the axes of each space group's standard setting. Each crystal was relaxed beforehand in r²SCAN+rVV10 in VASP. The learned potential PET-MAD ranked its faces and endings, and with D3 chose the arrangement, and but for magnetic metals and some other magnets set the film's thinning and inner displacements and each slab's far face, which DFT holds as they are. r²SCAN+rVV10 in our DFT code (PAW, 480 eV, dipole correction) relaxed up to 6 Å on each side of the interface, and the same atoms of each slab alone, for up to three pairs of endings. The values are those of the pair with the highest work of separation less the cost of its two cuts, which is the potential's less what the bare slabs gain in DFT. Band edges are those of the unstrained bulk crystals in HSE06, plus any spin–orbit shift from r²SCAN in VASP, lined up by the atoms' potentials in each slab's middle, and followed to the interface along any field there.", "check_against_measurements": {"summary": "The barriers were compared with published measurements on 249 pairs, whatever face was measured and with a pair's two barriers related by its measured gap, and were 0.45 eV off for electrons and 0.53 for holes (root mean square), with the largest misses on wide gaps. Their differences between two substrates under one metal beat predicting none, though for electrons only narrowly without the gaps of over 5 eV, but those between two metals on one substrate didn't: they were 0.44 eV off against 0.38, though 70% of those measured at 0.2 eV or more had the right sign. The works were compared with those of 62 pairs, mostly from liquid drops on ceramics or glass and then raised by 28% (the median by which the solid metals' calculated surface energies exceed their liquids' measured surface tensions), and were 0.76 J/m² too high on average, most of all on nitrides, SiC and diamond, and their differences were worse than predicting none (1.04 against 0.54 J/m²). The dipole is unchecked. Where two metals' barriers were calculated to differ by 0.65 eV or more, the measured difference was typically a third of that, so a ranking of metals is the calculation's, and may not hold in real contacts. The 25 electron barriers that were calculated at 0.6 eV or less, with 1.5 eV or more for holes, were 0.5 eV too low on average. About a fifth of the library was added after this comparison: most of its magnets, ordered alloys and semimetals, every crystal of over 24 atoms, and those with Pr, Nd or a noble gas. Eleven electron barriers with those metals, seven of them Cr's, were then 0.77 eV off, or 0.43 without Cr on BN, which was 2.2 eV too low. Three more were stopped unfinished.", "properties": {"electron barrier": {"bar": "missed, with an error in a change of substrate of 0.63 eV, against a bar of 0.40 and 1.31 for predicting no change", "least_change_taken_as_resolved": "0.65 eV"}, "hole barrier": {"bar": "missed, with an error in a change of substrate of 0.80 eV, against a bar of 0.40 and 1.71 for predicting no change", "least_change_taken_as_resolved": "0.8 eV"}}, "failed": {"a barrier's change between two metals on one substrate": "an error of 0.44 eV, against a bar of 0.40 and 0.38 for predicting no change", "work of separation": "an error in a change of 1.04 J/m², against a bar of 0.45 and 0.54 for predicting no change"}}, "known_limit": "Against measurements of liquid metals on crystals with a gap, this method's works of separation did worse than predicting no change. They are those of ideal, clean faces, and can be many times the measured ones, above all on diamond, SiC and nitrides.", "warnings": ["Nothing tests how far the two crystals would react in time, or whether this interface could be grown. Other faces, endings or oxygen contents can give very different values."], "caution": "Some of these results are doubtful; see the notes after them.", "substrate": {"formula": "HfS3", "space_group": "P2_1/m", "lattice_lengths_A": [5.096, 3.591, 8.996], "face": "(001)", "cells_in_the_ending": 1, "outer_planes_before_relaxing": "S₂, Hf at 1.6 Å, S at 2.5 Å", "on_the_relaxed_bare_face": "each element's outermost atom lies at a depth of 0.0 Å for S and 1.6 Å for Hf", "hse06_gap_eV": 1.94, "r2scan_rvv10_gap_without_spin_orbit_coupling_eV": 1.41, "spin_orbit_coupling_included": true, "bare_ionisation_energy_eV": 6.54, "bare_electron_affinity_eV": 4.6}, "film": {"formula": "TaN", "space_group": "P-6m2", "lattice_lengths_A": [2.931, 2.931, 2.881], "face": "(11-20)", "cells_in_the_ending": 1, "outer_planes_before_relaxing": "TaN, TaN at 1.5 Å, TaN at 2.9 Å", "on_the_relaxed_bare_face": "each element's outermost atom lies at a depth of 0.0 Å for Ta and 0.1 Å for N", "note": "The lattice lengths are the unstrained crystal's, and the bare levels the strained film's.", "bare_work_function_eV": 4.75}, "fit": "5 cells of TaN(11-20) on 4 of HfS₃(001), with [1-100] along [100], in 73.2 Å² and 176 atoms; the film is strained by +0.4% and −0.3% in the plane and +0.1% along its normal", "values": {"electron_barrier_eV": 0.17, "hole_barrier_eV": 1.77, "work_of_separation_J_per_m2": 1.93, "shortest_distance_across_A": 2.42, "interface_dipole_eV": -0.02}, "standard_errors": {"electron_barrier_eV": 0.2, "hole_barrier_eV": 0.2, "interface_dipole_eV": 0.2}, "definitions": {"electron_barrier_eV": "The substrate's conduction edge less the Fermi level.", "hole_barrier_eV": "The Fermi level less the substrate's valence edge.", "work_of_separation_J_per_m2": "The energy to part the interface into two relaxed slabs, with the film still strained.", "shortest_distance_across_A": "The shortest distance between an atom of the substrate and one of the film.", "interface_dipole_eV": "How far joining raises the film's levels against the substrate's, from where a common vacuum level puts them.", "standard_errors": "Rough allowances for tied endings, a field in a slab, charge in r²SCAN's bands or a semimetal's gap on the k-mesh. They aren't statistical, and leave out the method's own error."}, "search": ["the learned potential PET-MAD, with D3's dispersion, relaxed 32 placings, and has a work of separation of 2.25 J/m² for this one", "HfS₃ ends, before relaxing and in one cell of its face, in S₂, Hf at 1.6 Å, S at 2.5 Å", "TaN ends, before relaxing and in one cell of its face, in TaN, TaN at 1.5 Å, TaN at 2.9 Å"], "other_endings": [], "bonding": "shortest distance across 2.42 Å (Ta–S, the film's atom first); contacts within 1.17 times their covalent radii and 0.7 Å of both atoms' shortest: Ta–S 15.0 per nm² at 2.42–2.98 Å", "structure": {"cell_A": [[0.0, 5.096, 0.0], [-14.364, 0.0, 0.0], [0.0, 0.0, 50.4]], "symbols": "S S Hf S S Hf S S S S Hf S S Hf S S S S Hf S S Hf S S S S Hf S S Hf S S S S Hf S S Hf S S S S Hf S S Hf S S S S Hf S S Hf S S S S Hf S S Hf S S S S Hf S S Hf S S S S Hf S S Hf S S S S Hf S S Hf S S S S Hf S S Hf S S Ta N Ta N Ta N Ta N Ta N Ta N Ta N Ta N Ta N Ta N Ta N Ta N Ta N Ta N Ta N Ta N Ta N Ta N Ta N Ta N Ta N Ta N Ta N Ta N Ta N Ta N Ta N Ta N Ta N Ta N Ta N Ta N Ta N Ta N Ta N Ta N Ta N Ta N Ta N Ta N", "substrate_atoms": 96, "positions_from_the_learned_potential_A": [[-9.87, 4.94, 7.23], [-9.88, 1.92, 7.24], [-8.08, 0.88, 8.79], [-8.08, 3.43, 9.69], [-9.88, 0.87, 10.64], [-9.87, 3.42, 11.53], [-8.08, 2.38, 13.08], [-8.08, 4.45, 13.09], [-9.87, 1.02, 16.14], [-9.87, 3.1, 16.15], [-8.08, 2.05, 17.7], [-8.08, 4.6, 18.6], [-9.87, 2.05, 19.55], [-9.87, 4.6, 20.45], [-8.08, 3.56, 22.0], [-8.08, 0.54, 22.01], [-9.87, 2.2, 25.05], [-9.87, 4.28, 25.07], [-8.08, 3.23, 26.62], [-8.05, 0.7, 27.57], [-9.88, 3.22, 28.4], [-10.01, 0.74, 29.25], [-8.45, 4.61, 30.66], [-7.27, 1.96, 31.54], [-6.28, 4.94, 7.23], [-6.29, 1.92, 7.24], [-4.49, 0.88, 8.79], [-4.49, 3.43, 9.69], [-6.29, 0.87, 10.64], [-6.28, 3.42, 11.53], [-4.49, 2.38, 13.08], [-4.49, 4.45, 13.09], [-6.28, 1.02, 16.14], [-6.28, 3.1, 16.15], [-4.49, 2.05, 17.7], [-4.49, 4.6, 18.6], [-6.28, 2.05, 19.55], [-6.28, 4.6, 20.45], [-4.49, 3.56, 22.0], [-4.49, 0.54, 22.01], [-6.28, 2.2, 25.05], [-6.28, 4.28, 25.07], [-4.49, 3.23, 26.62], [-4.5, 0.71, 27.63], [-6.29, 3.21, 28.54], [-6.34, 0.67, 29.51], [-4.35, 4.54, 30.8], [-4.19, 2.0, 31.17], [-2.69, 4.94, 7.23], [-2.7, 1.92, 7.24], [-0.9, 0.88, 8.79], [-0.9, 3.43, 9.69], [-2.69, 0.87, 10.64], [-2.69, 3.42, 11.53], [-0.9, 2.38, 13.08], [-0.9, 4.45, 13.09], [-2.69, 1.02, 16.14], [-2.69, 3.1, 16.15], [-0.9, 2.05, 17.7], [-0.9, 4.6, 18.6], [-2.69, 2.05, 19.55], [-2.69, 4.6, 20.45], [-0.9, 3.56, 22.0], [-0.9, 0.54, 22.01], [-2.69, 2.2, 25.05], [-2.69, 4.28, 25.07], [-0.9, 3.23, 26.62], [-0.88, 0.71, 27.55], [-2.68, 3.26, 28.47], [-2.63, 0.76, 29.43], [-0.76, 4.55, 30.74], [-0.78, 2.06, 30.97], [-13.46, 4.94, 7.23], [-13.47, 1.92, 7.24], [-11.67, 0.88, 8.79], [-11.67, 3.43, 9.69], [-13.47, 0.87, 10.64], [-13.47, 3.42, 11.53], [-11.67, 2.38, 13.08], [-11.67, 4.45, 13.09], [-13.47, 1.02, 16.14], [-13.47, 3.1, 16.15], [-11.67, 2.05, 17.7], [-11.67, 4.6, 18.6], [-13.47, 2.05, 19.55], [-13.47, 4.6, 20.45], [-11.67, 3.56, 22.0], [-11.67, 0.54, 22.01], [-13.47, 2.2, 25.05], [-13.47, 4.28, 25.07], [-11.67, 3.23, 26.62], [-11.75, 0.68, 27.47], [-13.46, 3.26, 28.43], [-13.44, 0.79, 29.43], [-11.69, 4.54, 30.69], [-11.54, 2.05, 30.9], [-5.99, 3.14, 43.17], [-7.42, 1.67, 43.13], [-5.98, 0.73, 41.85], [-7.42, 4.12, 41.82], [-5.99, 3.27, 40.33], [-7.43, 1.57, 40.32], [-5.99, 0.73, 38.88], [-7.43, 4.13, 38.88], [-5.99, 3.27, 37.43], [-7.43, 1.58, 37.42], [-5.99, 0.74, 35.98], [-7.43, 4.13, 36.01], [-5.98, 3.3, 34.52], [-7.42, 1.57, 34.5], [-5.94, 0.64, 33.07], [-7.36, 4.24, 33.28], [-8.86, 3.14, 43.17], [-10.29, 1.67, 43.13], [-8.86, 0.73, 41.85], [-10.3, 4.12, 41.82], [-8.86, 3.27, 40.33], [-10.3, 1.57, 40.32], [-8.86, 0.73, 38.88], [-10.3, 4.13, 38.88], [-8.87, 3.28, 37.41], [-10.3, 1.58, 37.4], [-8.86, 0.73, 35.94], [-10.3, 4.12, 35.96], [-8.85, 3.3, 34.46], [-10.29, 1.55, 34.38], [-8.79, 0.57, 32.96], [-10.26, 4.17, 33.19], [-11.73, 3.14, 43.17], [-13.17, 1.67, 43.13], [-11.73, 0.73, 41.85], [-13.17, 4.12, 41.82], [-11.73, 3.27, 40.33], [-13.17, 1.57, 40.32], [-11.73, 0.73, 38.88], [-13.17, 4.13, 38.88], [-11.73, 3.27, 37.39], [-13.17, 1.58, 37.4], [-11.73, 0.72, 35.91], [-13.17, 4.12, 35.96], [-11.73, 3.27, 34.42], [-13.17, 1.54, 34.38], [-11.74, 0.54, 32.93], [-13.19, 4.15, 33.19], [-0.24, 3.14, 43.17], [-1.68, 1.67, 43.13], [-0.24, 0.73, 41.85], [-1.68, 4.12, 41.82], [-0.24, 3.27, 40.33], [-1.68, 1.57, 40.32], [-0.24, 0.73, 38.88], [-1.68, 4.13, 38.88], [-0.24, 3.27, 37.4], [-1.68, 1.58, 37.41], [-0.24, 0.72, 35.93], [-1.67, 4.11, 35.99], [-0.25, 3.26, 34.45], [-1.69, 1.53, 34.42], [-0.27, 0.54, 32.96], [-1.74, 4.14, 33.25], [-3.11, 3.14, 43.17], [-4.55, 1.67, 43.13], [-3.11, 0.73, 41.85], [-4.55, 4.12, 41.82], [-3.11, 3.27, 40.33], [-4.55, 1.57, 40.32], [-3.12, 0.73, 38.88], [-4.55, 4.13, 38.88], [-3.11, 3.27, 37.42], [-4.55, 1.58, 37.43], [-3.11, 0.72, 35.96], [-4.55, 4.13, 36.04], [-3.11, 3.27, 34.51], [-4.54, 1.55, 34.49], [-3.15, 0.53, 33.0], [-4.56, 4.16, 33.36]], "relaxed_positions_A": [[-9.87, 4.94, 7.23], [-9.88, 1.92, 7.24], [-8.08, 0.88, 8.79], [-8.08, 3.43, 9.69], [-9.88, 0.87, 10.64], [-9.87, 3.42, 11.53], [-8.08, 2.38, 13.08], [-8.08, 4.45, 13.09], [-9.87, 1.02, 16.14], [-9.87, 3.1, 16.15], [-8.08, 2.05, 17.7], [-8.08, 4.6, 18.6], [-9.87, 2.05, 19.55], [-9.87, 4.6, 20.45], [-8.08, 3.56, 22.0], [-8.08, 0.54, 22.01], [-9.87, 2.2, 25.05], [-9.87, 4.28, 25.07], [-8.08, 3.23, 26.62], [-8.05, 0.73, 27.56], [-9.88, 3.24, 28.42], [-10.02, 0.77, 29.26], [-8.38, 4.72, 30.64], [-7.22, 2.05, 31.62], [-6.28, 4.94, 7.23], [-6.29, 1.92, 7.24], [-4.49, 0.88, 8.79], [-4.49, 3.43, 9.69], [-6.29, 0.87, 10.64], [-6.28, 3.42, 11.53], [-4.49, 2.38, 13.08], [-4.49, 4.45, 13.09], [-6.28, 1.02, 16.14], [-6.28, 3.1, 16.15], [-4.49, 2.05, 17.7], [-4.49, 4.6, 18.6], [-6.28, 2.05, 19.55], [-6.28, 4.6, 20.45], [-4.49, 3.56, 22.0], [-4.49, 0.54, 22.01], [-6.28, 2.2, 25.05], [-6.28, 4.28, 25.07], [-4.49, 3.23, 26.62], [-4.48, 0.71, 27.6], [-6.29, 3.26, 28.52], [-6.29, 0.76, 29.52], [-4.4, 4.58, 30.85], [-4.26, 2.01, 31.04], [-2.69, 4.94, 7.23], [-2.7, 1.92, 7.24], [-0.9, 0.88, 8.79], [-0.9, 3.43, 9.69], [-2.69, 0.87, 10.64], [-2.69, 3.42, 11.53], [-0.9, 2.38, 13.08], [-0.9, 4.45, 13.09], [-2.69, 1.02, 16.14], [-2.69, 3.1, 16.15], [-0.9, 2.05, 17.7], [-0.9, 4.6, 18.6], [-2.69, 2.05, 19.55], [-2.69, 4.6, 20.45], [-0.9, 3.56, 22.0], [-0.9, 0.54, 22.01], [-2.69, 2.2, 25.05], [-2.69, 4.28, 25.07], [-0.9, 3.23, 26.62], [-0.87, 0.72, 27.55], [-2.68, 3.27, 28.47], [-2.64, 0.77, 29.43], [-0.81, 4.55, 30.74], [-0.83, 2.04, 31.01], [-13.46, 4.94, 7.23], [-13.47, 1.92, 7.24], [-11.67, 0.88, 8.79], [-11.67, 3.43, 9.69], [-13.47, 0.87, 10.64], [-13.47, 3.42, 11.53], [-11.67, 2.38, 13.08], [-11.67, 4.45, 13.09], [-13.47, 1.02, 16.14], [-13.47, 3.1, 16.15], [-11.67, 2.05, 17.7], [-11.67, 4.6, 18.6], [-13.47, 2.05, 19.55], [-13.47, 4.6, 20.45], [-11.67, 3.56, 22.0], [-11.67, 0.54, 22.01], [-13.47, 2.2, 25.05], [-13.47, 4.28, 25.07], [-11.67, 3.23, 26.62], [-11.76, 0.68, 27.47], [-13.46, 3.27, 28.45], [-13.46, 0.8, 29.47], [-11.67, 4.54, 30.69], [-11.55, 2.05, 30.96], [-5.98, 3.06, 43.18], [-7.42, 1.58, 43.14], [-5.98, 0.65, 41.86], [-7.42, 4.04, 41.84], [-5.98, 3.19, 40.34], [-7.42, 1.49, 40.33], [-5.98, 0.64, 38.89], [-7.42, 4.05, 38.89], [-5.99, 3.2, 37.44], [-7.43, 1.5, 37.43], [-5.98, 0.66, 35.99], [-7.42, 4.05, 35.99], [-5.98, 3.24, 34.52], [-7.41, 1.52, 34.5], [-5.93, 0.59, 33.07], [-7.37, 4.23, 33.31], [-8.85, 3.06, 43.18], [-10.29, 1.58, 43.14], [-8.85, 0.65, 41.86], [-10.29, 4.04, 41.84], [-8.85, 3.19, 40.34], [-10.29, 1.49, 40.33], [-8.86, 0.64, 38.89], [-10.29, 4.05, 38.89], [-8.86, 3.2, 37.42], [-10.3, 1.5, 37.41], [-8.86, 0.66, 35.95], [-10.3, 4.04, 35.95], [-8.85, 3.24, 34.46], [-10.28, 1.51, 34.38], [-8.77, 0.55, 32.99], [-10.26, 4.15, 33.21], [-11.73, 3.06, 43.18], [-13.16, 1.58, 43.14], [-11.72, 0.65, 41.86], [-13.16, 4.04, 41.84], [-11.73, 3.19, 40.34], [-13.17, 1.49, 40.33], [-11.73, 0.64, 38.89], [-13.17, 4.05, 38.89], [-11.73, 3.19, 37.4], [-13.16, 1.49, 37.41], [-11.73, 0.65, 35.92], [-13.16, 4.03, 35.94], [-11.72, 3.21, 34.43], [-13.17, 1.5, 34.38], [-11.75, 0.5, 32.94], [-13.19, 4.12, 33.22], [-0.23, 3.06, 43.18], [-1.67, 1.58, 43.14], [-0.23, 0.65, 41.86], [-1.67, 4.04, 41.84], [-0.24, 3.19, 40.34], [-1.68, 1.49, 40.33], [-0.24, 0.64, 38.89], [-1.68, 4.05, 38.89], [-0.23, 3.19, 37.41], [-1.67, 1.49, 37.42], [-0.24, 0.64, 35.93], [-1.67, 4.03, 35.98], [-0.25, 3.2, 34.46], [-1.68, 1.49, 34.41], [-0.27, 0.5, 32.96], [-1.75, 4.13, 33.28], [-3.11, 3.06, 43.18], [-4.54, 1.58, 43.14], [-3.11, 0.65, 41.86], [-4.55, 4.04, 41.84], [-3.11, 3.19, 40.34], [-4.55, 1.49, 40.33], [-3.11, 0.64, 38.89], [-4.55, 4.05, 38.89], [-3.11, 3.19, 37.43], [-4.54, 1.5, 37.43], [-3.11, 0.65, 35.96], [-4.55, 4.04, 36.01], [-3.11, 3.2, 34.51], [-4.54, 1.51, 34.47], [-3.15, 0.52, 33.0], [-4.55, 4.12, 33.39]], "largest_force_eV_per_A": 0.072}, "notes_on_the_results": {"warnings": ["The Fermi level has reached r²SCAN's own conduction band, whose carriers hold it back, so the barriers are less sure. The edges are read just behind the relaxed atoms.", "The crystals have begun to react or mix, and the values include that. These atoms have lost at least half of their shortest bonds to their own crystal, and are bonded to the other: 2 S of HfS₃ (from S to Ta)."]}, "run_times": ["structure search with the learned potential PET-MAD and D3 (176 atoms): 335 s on 16 vCPUs (AMD EPYC).", "r²SCAN+rVV10 potentials and edges of a bulk crystal in our DFT code (8 atoms): 7 s on 16 vCPUs (Intel Xeon).", "HSE06 band edges of a bulk crystal in our DFT code (8 atoms): 13 s on 16 vCPUs (Intel Xeon).", "r²SCAN+rVV10 relaxation of a slab in our DFT code, 3 runs (80 to 176 atoms): 62 to 885 s each on 16 vCPUs (AMD EPYC, Intel Xeon).", "r²SCAN+rVV10 single point of a slab in our DFT code, 3 runs (80 to 176 atoms): 63 to 367 s each on 16 vCPUs (Intel Xeon)."]}